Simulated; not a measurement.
{"formula": "SrHf4(PO4)6", "space_group": "R-3", "property": "phonon spectrum", "method": {"name": "harmonic phonons by finite displacements in r²SCAN", "program": "The DFT code for the forces and phonopy 4.13 for the interpolation, with our own scripts for the force constants and sums", "known_error": "In our tests of r²SCAN on insulators without moments, the highest optical frequency at Γ, without any longitudinal shift, was typically 1.3% from the measured one (91 crystals) and the entropy at 298 K 1.2% (62), with nine in ten within about 6 and 4%, but one soft polar mode was 30% too low."}, "notes": ["The force constants are from frozen waves at 4 distinct wavevectors, on a superlattice that is at least 17 Å across.", "The LO–TO splitting is from Born charges and ε∞ found by perturbation theory with r²SCAN.", "The optical frequencies at Γ are without the shift of the longitudinal modes.", "The sums over the modes are given whether or not the crystal survives to each temperature, and leave out anharmonicity and thermal expansion.", "An instability between the calculated wavevectors could be missed, as could a weak one to a uniform strain.", "The Debye temperature is that of a Debye spectrum with the same mean frequency, and can lie far from the usual one, which rests on the sound waves.", "The dispersion's lines are in the reciprocal axes of the conventional cell, and run from Γ up to the wave that doubles the primitive cell. A point with * is interpolated, which is least sure for the lowest branches, and can make a real mode imaginary. At ζ = 0 the longitudinal modes have their shift for that direction. Only the lowest and the highest modes are listed, and … stands for the rest.", "Wavevectors q are in the reciprocal axes of the conventional cell.", "The values leave out spin–orbit coupling.", "The remaining notes are on the crystal's structure and ground state.", "The gap in r²SCAN is typically 20 to 30% too narrow, by our tests."], "structure": {"cell": {"a": 8.682, "c": 23.375}, "sites": [["Sr", "3a", 0, 0, 0], ["Hf", "6c", 0, 0, 0.1493], ["Hf", "6c", 0, 0, 0.355], ["P", "18f", 0.007, 0.2901, 0.748], ["O", "18f", 0.0045, 0.1833, 0.0886], ["O", "18f", 0.0059, 0.8095, 0.1966], ["O", "18f", 0.0584, 0.2193, 0.4024], ["O", "18f", 0.0669, 0.219, 0.6979]], "relaxed_in": "r²SCAN", "starting_structure": "a guess, made by putting other elements into another crystal's structure, and relaxing or resizing it with learned potentials"}, "values": {"has_imaginary_modes": false, "highest_frequency_cm-1": 1242, "optical_frequencies_at_gamma_cm-1": [44, 44, 70, 70, 94, 102, 102, 104, 104, 113, 124, 124, 129, 131, 131, 141, 148, 148, 151, 160, 162, 190, 192, 192, 202, 202, 208, 218, 220, 222, 222, 231, 237, 237, 248, 248, 273, 277, 277, 279, 279, 289, 311, 313, 313, 323, 323, 376, 378, 378, 404, 404, 418, 421, 421, 422, 435, 437, 437, 441, 546, 546, 547, 547, 562, 570, 576, 576, 580, 581, 594, 594, 635, 635, 635, 644, 644, 657, 989, 989, 998, 998, 1027, 1032, 1039, 1039, 1040, 1040, 1045, 1046, 1046, 1049, 1049, 1052, 1072, 1072, 1074, 1074, 1092, 1190, 1222, 1222], "highest_longitudinal_frequency_at_gamma_cm-1": 1242, "frequencies_at_zone_boundary_cm-1": {"q = (0, 1/2, 1)": [24, 50, 50, 54, 60, 76, 78, 81, 87, 87, 96, 100, 100, 106, 111, 116, 130, 133, 150, 156, 157, 162, 169, 176, 190, 192, 196, 198, 200, 211, 213, 215, 220, 225, 228, 235, 237, 244, 252, 270, 273, 281, 285, 291, 293, 312, 315, 329, 335, 343, 348, 386, 389, 390, 398, 414, 414, 429, 432, 433, 436, 440, 440, 547, 547, 553, 554, 562, 565, 577, 580, 581, 586, 587, 591, 635, 638, 642, 645, 646, 658, 991, 995, 999, 1003, 1025, 1030, 1039, 1039, 1042, 1042, 1043, 1044, 1047, 1049, 1063, 1064, 1071, 1071, 1078, 1080, 1179, 1207, 1218, 1228], "q = (1/2, 0, 1/2)": [29, 42, 63, 70, 72, 74, 77, 81, 88, 91, 98, 100, 113, 117, 119, 121, 127, 137, 141, 142, 145, 166, 171, 181, 189, 191, 191, 197, 202, 203, 205, 216, 216, 225, 228, 236, 236, 240, 254, 271, 276, 284, 286, 295, 297, 315, 317, 334, 339, 345, 347, 382, 386, 400, 400, 410, 415, 428, 430, 435, 436, 439, 441, 547, 549, 553, 554, 562, 563, 578, 579, 582, 583, 592, 592, 635, 635, 640, 641, 648, 657, 989, 995, 1003, 1005, 1029, 1030, 1034, 1035, 1039, 1042, 1047, 1047, 1048, 1049, 1062, 1066, 1070, 1072, 1078, 1084, 1182, 1209, 1218, 1224], "q = (0, 0, 3/2)": [29, 29, 70, 70, 84, 85, 85, 85, 85, 85, 108, 108, 114, 119, 119, 126, 126, 127, 139, 150, 150, 150, 160, 178, 186, 193, 194, 194, 210, 210, 211, 211, 214, 227, 236, 236, 239, 239, 239, 272, 272, 275, 286, 286, 296, 317, 317, 318, 318, 384, 388, 389, 389, 393, 393, 411, 426, 426, 427, 431, 431, 432, 444, 548, 548, 548, 548, 566, 566, 578, 583, 583, 583, 587, 587, 638, 638, 641, 641, 651, 657, 992, 992, 993, 993, 1024, 1038, 1038, 1038, 1041, 1041, 1048, 1048, 1049, 1049, 1068, 1068, 1070, 1070, 1075, 1075, 1176, 1192, 1226, 1242]}, "dispersion_cm-1": {"(ζ, 0, 0)": {"ζ = 0": [0, 0, 0, 44, 52, 70, 70, 94, 102, 102, 104, 104, 113, 124, 124, 129, 131, 133, 141, 148, 148, "…", 1092, 1190, 1196, 1221, 1222], "ζ = 3/4*": [31, 38, 50, 69, 70, 75, 80, 88, 91, 96, 98, 104, 108, 114, 121, "…", 1081, 1171, 1203, 1224, 1233], "ζ = 3/2": [24, 50, 50, 54, 60, 76, 78, 81, 87, 87, 96, 100, 100, 106, 111, 116, "…", 1080, 1179, 1207, 1218, 1228]}, "(ζ, ζ, 0)": {"ζ = 0": [0, 0, 0, 44, 52, 70, 70, 94, 102, 102, 104, 104, 113, 124, 124, 129, 131, 133, 141, 148, 148, "…", 1092, 1190, 1196, 1221, 1222], "ζ = 1/3*": [40, 41, 49, 62, 65, 74, 76, 79, 89, 92, 94, 97, 103, 107, 121, "…", 1080, 1186, 1204, 1217, 1226], "ζ = 1/2": [24, 50, 50, 54, 60, 76, 78, 81, 87, 87, 96, 100, 100, 106, 111, 116, "…", 1080, 1179, 1207, 1218, 1228]}, "(0, 0, ζ)": {"ζ = 0": [0, 0, 0, 44, 44, 70, 70, 94, 102, 102, 104, 104, 113, 124, 124, 129, 131, 131, 141, 148, 148, 155, 160, 167, "…", 1092, 1128, 1221, 1222, 1242], "ζ = 3/4*": [33, 33, 48, 48, 56, 72, 72, 91, 98, 98, 109, 115, 115, 118, 118, 124, 124, 130, 139, 150, 150, 154, 159, "…", 1081, 1148, 1212, 1224, 1242], "ζ = 3/2": [29, 29, 70, 70, 84, 85, 85, 85, 85, 85, 108, 108, 114, 119, 119, 126, 126, 127, 139, 150, 150, 150, 160, "…", 1075, 1075, 1176, 1192, 1226, 1242]}}, "density_of_states": {"bin_width_cm-1": 100, "percent_of_modes": [11, 16, 16, 9, 8, 11, 6, 0, 0, 3, 16, 1, 3]}, "mean_frequency_cm-1": 484, "mean_frequency_by_element_cm-1": {"Sr": 100, "Hf": 164, "P": 662, "O": 509}, "debye_temperature_of_the_mean_frequency_K": 929, "widest_gap_cm-1": 330, "branch_groups": [{"branches": 39, "range_cm-1": [0, 256], "kinetic_energy_percent": {"O": 57, "Hf": 27}}, {"branches": 6, "range_cm-1": [268, 297], "kinetic_energy_percent": {"O": 78, "P": 11, "Hf": 10}}, {"branches": 10, "range_cm-1": [311, 404], "kinetic_energy_percent": {"O": 85}}, {"branches": 8, "range_cm-1": [410, 444], "kinetic_energy_percent": {"O": 97}}, {"branches": 4, "range_cm-1": [545, 555], "kinetic_energy_percent": {"O": 62, "P": 37}}, {"branches": 8, "range_cm-1": [561, 594], "kinetic_energy_percent": {"O": 62, "P": 36}}, {"branches": 6, "range_cm-1": [635, 659], "kinetic_energy_percent": {"O": 67, "P": 31}}, {"branches": 4, "range_cm-1": [989, 1015], "kinetic_energy_percent": {"O": 65, "P": 35}}, {"branches": 16, "range_cm-1": [1023, 1092], "kinetic_energy_percent": {"O": 75, "P": 25}}, {"branches": 4, "range_cm-1": [1128, 1242], "kinetic_energy_percent": {"O": 66, "P": 34}}], "zero_point_energy_meV_per_atom": 90.0, "vibrational_free_energy_meV_per_atom": {"50 K": 90, "100 K": 88, "200 K": 79, "298 K": 63, "600 K": -16, "1000 K": -173}, "vibrational_entropy_J_per_K_mol_atoms": {"50 K": 1.8, "100 K": 5.3, "200 K": 12.3, "298 K": 18.2, "600 K": 31.6, "1000 K": 43.1}, "isochoric_heat_capacity_J_per_K_mol_atoms": {"50 K": 3.2, "100 K": 7.4, "200 K": 13.0, "298 K": 16.4, "600 K": 21.5, "1000 K": 23.5}, "isochoric_specific_heat_at_298_K_J_per_g_K": 0.418, "mean_on_site_force_constant_N_per_m": {"Sr": 82, "Hf": 424, "P": 1031, "O": 359}, "rms_displacement_along_one_axis_at_298_K_Å": {"Sr": 0.175, "Hf": 0.068, "P": 0.074, "O": 0.115}, "rms_displacement_along_one_axis_at_0_K_Å": {"Sr": 0.056, "Hf": 0.029, "P": 0.039, "O": 0.062}, "rms_displacement_by_axis_at_298_K_Å": {"Sr": {"c": 0.069, "perpendicular to c": 0.208}, "Hf": {"c": 0.062, "perpendicular to c": 0.07}, "P": {"c": 0.076, "perpendicular to c": 0.072}, "O": {"c": 0.117, "perpendicular to c": 0.113}}}, "ground_state": {"method": "r²SCAN", "program": "dft", "energy_above_hull_meV_per_atom": 0, "magnetic_order": "none"}, "notes_on_the_results": {"notes": ["The zone's boundary is listed only where a wave doubles the cell. The softest mode there has 59% of its kinetic energy on Sr, 25% on O and 15% on Hf, and moves the atoms mostly perpendicular to c. Sr moves furthest."]}, "run_times": {"this_property": ["r²SCAN single point (35 atoms, 32 k-points): 27 s on 4 vCPUs (AMD EPYC).", "r²SCAN single point, 163 runs: from 15 s (35 atoms, 32 k-points) to 48 s (70 atoms, 16 k-points) on 16 vCPUs, summing to 85 min.", "r²SCAN DFPT permittivity and Born charges with their ground state (35 atoms, 25 k-points, further k-points of its own for the field's response): 36 s on 16 vCPUs (AMD EPYC).", "phonopy, phonon spectrum and thermal properties from given force constants (35 atoms): 18 s on 4 vCPUs (AMD EPYC).", "phonopy, phonon density of states from given force constants (35 atoms): 9 s on 4 vCPUs (AMD EPYC).", "phonopy, phonon dispersion from given force constants (35 atoms): 3 s on 4 vCPUs (AMD EPYC).", "Together these used 23 vCPU-hours."]}}